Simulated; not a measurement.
{"series": "The size of Ag on a site of Zn in crystals with a gap, at the charge -1", "what_changes": "the host", "about": "These values are gathered from the members' own records, and the series may have further members that aren't given here. A pair of members is compared in the methods that have both. The methods disagree on it if two put it in opposite orders, each by more than any stated margin, and it's otherwise too close to tell if one is within that margin. Signs are counted likewise. A percentage is null where the mean size is within the margin. Agreement between methods doesn't show that they're right.", "quantities": [{"quantity": "the relaxation volume with the Fermi level tied to the valence band's edge, in Å³", "methods_and_checks": ["Plane-wave PAW DFT, from supercells' stresses, with each method on its own lattice. Against measurements, and as a share of their mean size, HSE06 missed the volumes of 12 dopants in Si, Ge, GaAs and diamond by 20% on average, the pressure shifts of 16 levels in Si, Ge, GaAs and InP by 19%, and the traceless dipoles of 6 defects in Si and diamond by 26%, with every clear sign right. Most of those levels' shifts are largely the band's own. No other host was checked, and so no oxide or nitride."], "members": [{"member": "wurtzite ZnO", "HSE06": 7.5, "DD-r²SCAN": 7.1, "r²SCAN": 6.5, "HSEsol": 6.8}, {"member": "zinc-blende ZnS", "HSE06": 7.1, "DD-r²SCAN": 6.9, "r²SCAN": 6.6}, {"member": "zinc-blende ZnSe", "HSE06": 7.3, "DD-r²SCAN": 7.1, "r²SCAN": 6.9}], "agreement": {"margin": 0.7, "all methods": {"on_each_member's_sign": {"agree": 3, "disagree": 0}, "on_each_pair's_order": {"agree": 0, "disagree": 0, "too_close_to_tell": 3}}, "DD-r²SCAN against HSE06": {"on_each_member's_sign": {"agree": 3, "disagree": 0}, "on_each_pair's_order": {"agree": 0, "disagree": 0, "too_close_to_tell": 3}, "mean_difference": -0.267, "mean_absolute_difference_as_percent_of_the_mean_size": 3.7, "mean_absolute_difference_in_changes_between_members_as_percent_of_their_mean_size": null}, "r²SCAN against HSE06": {"on_each_member's_sign": {"agree": 3, "disagree": 0}, "on_each_pair's_order": {"agree": 0, "disagree": 0, "too_close_to_tell": 3}, "mean_difference": -0.633, "mean_absolute_difference_as_percent_of_the_mean_size": 8.7, "mean_absolute_difference_in_changes_between_members_as_percent_of_their_mean_size": null}}}]}